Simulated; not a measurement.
{"formula": "Ti2Ir3Sn2", "space_group": "R3m", "property": "Bader charges", "method": {"name": "r²SCAN, with Bader's analysis of the density", "program": "our DFT code", "known_error": "In our tests on over 100 crystals, our DFT code's and VASP's mean charges of an element differed by 0.01 e in the median, and by about 0.3 e at most, in perchlorates, where our DFT code's match a calculation with all the electrons."}, "notes": ["Sites are numbered by element in the order of the structure's list, and are given only where an element's atoms differ by 0.05 e or more.", "A Bader charge is not an oxidation state: in a salt it's usually smaller, and in an alloy it also counts how the atoms share the space.", "Our own script averages the atoms' charges, and gives any maximum of the density on a bond between two like atoms of a non-metal or metalloid to those atoms.", "Electrons between the atoms, as in an electride, count as an atom's unless the density has a maximum there.", "The values leave out spin–orbit coupling.", "The remaining notes are on the crystal's structure and ground state.", "The magnetic orders were compared without spin–orbit coupling, which is strong on Ir, and can change which is lowest."], "caution": "The crystal's structure or ground state is in some doubt; see the notes after the results.", "structure": {"cell": {"a": 4.414, "c": 21.591}, "sites": [["Ti", "3a", 0, 0, 0], ["Ti", "3a", 0, 0, 0.4929], ["Ir", "3a", 0, 0, 0.1238], ["Ir", "3a", 0, 0, 0.6197], ["Ir", "3a", 0, 0, 0.8697], ["Sn", "3a", 0, 0, 0.2532], ["Sn", "3a", 0, 0, 0.742]], "relaxed_in": "r²SCAN", "starting_structure": "a guess, made by putting other elements into another crystal's structure, and relaxing or resizing it with learned potentials"}, "values": {"mean_charges_e": {"Ti": 1.54, "Ir": -1.43, "Sn": 0.61}, "charges_of_unlike_sites_e": {"Ir1": -1.63, "Ir2": -1.59, "Ir3": -1.07, "Sn1": 0.72, "Sn2": 0.5}, "mean_basin_volumes_Å3": {"Ti": 10.1, "Ir": 22.0, "Sn": 17.7}}, "ground_state": {"method": "r²SCAN", "program": "our DFT code", "energy_above_hull_meV_per_atom": 44, "magnetic_order": "ferromagnetic"}, "notes_on_the_results": {"notes": ["The remaining notes are on the crystal's structure and ground state.", "DFT often gives a metal weak moments that the real one lacks, so this one's may not be real."]}, "run_times": {"this_property": ["Our DFT code, r²SCAN single point with Bader charges (7 atoms, 864 k-points, spin-polarised): 1.9 min on 4 vCPUs (AMD EPYC)."]}}